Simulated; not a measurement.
{"property": "ideal tensile strength", "host": "Ru", "host_structure": "hcp", "load": "tension along [0 0 0 1]", "guest": "Be on 1 of 16 Ru sites", "cell": "Ru15Be", "series": ["The ideal strength of hcp Ru in tension along [0 0 0 1], with a guest on 1 of 16 Ru sites", "The ideal strength of hcp Ru in tension along [0 0 0 1], by its share of Be on Ru sites"], "definition": "The crystal is stretched along [0 0 0 1], which is z, with its atoms and the other five stresses relaxed. The x axis is along [2 -1 -1 0]. The guests form an ordered, neutral superlattice, whether or not so much would dissolve. Its planes of guests can set the peak, so a random solution's strength may be quite different. The ideal strength is the first peak of the true stress against the engineering strain, along a path that keeps the cell's periodicity and the symmetry that the load leaves. It is an upper bound for a crystal with no defects, and real ones usually fail far below it.", "method": "r²SCAN, PBEsol and RPBE each relaxed the crystal and followed its own path, in VASP 6.6.1 (a patched build), in a cell of 16 atoms with 486 k-points and Methfessel–Paxton smearing of 0.2 eV. All values are from plane waves to 600 eV and the PAW datasets Ru_sv_GW and Be. Stresses were corrected for the basis's Pulay stress. An optimiser of ours relaxed whatever the load's symmetry leaves free, until what was left should change the stress by about 1% or 0.02 GPa, though a point, even the peak, can be some 6% high where the crystal is about to give way. The highest point was then nudged, within that symmetry, and relaxed again more tightly. A fall of under 2% or 0.12 GPa isn't counted as a peak. The peak is the highest calculated point, so its strain can be off by half a step, and its stress can be about 2% low. The runs had no spin. With no load, the cell was also relaxed from a shake, which found nothing over 0.015 eV lower. The pure host that it's compared with was followed in the same supercell, with only the symmetry of the guest's site, so that it too can give way by a soft phonon that those allow. The pure host's path, on its own usual k-mesh, was tested near its highest stress, and further back if it was unstable there. The test took the phonons by finite displacements (Phonopy), at the 18 wavevectors of a supercell of 36 atoms with 216 k-points, and long waves in every direction from the elastic constants under that stress. It misses instabilities at other wavevectors, and any that has healed by that strain. Wavevectors are in the conventional cell's reciprocal vectors. There is no spin–orbit coupling, zero-point motion or temperature.", "known_errors": "Values of this sort haven't been checked against measurements. In a sample of cases, a finer k-mesh with less smearing moved most peaks by under 1%, but several metals' by up to 7%. Where a curve pauses, the mesh can also decide whether that pause counts as the first peak, and so change the value severalfold. Single points in a second code, our DFT code, on the same structures gave most peak stresses within 2%, and all over 1 GPa within 6%. A metal's first slope is less certain than its peak. In tests of a metal with a guest, the finer mesh moved changes from the pure host of under 20% by up to 2 percentage points, so a smaller change means little.", "doubts": ["Some of these results are doubtful; see the notes after them."], "peak_stress_GPa": {"r2SCAN": 33.5, "PBEsol": 35.9, "RPBE": 30.1}, "agreement": "The methods span 5.8 GPa, or 17% of their mean size.", "strain_at_the_peak_percent": {"r2SCAN": 12.5, "PBEsol": 12.5, "RPBE": 12.5}, "how_the_path_ends": {"r2SCAN, PBEsol and RPBE": "The stress passes through a smooth peak."}, "earlier_instability": "Whether a distortion that the path forbids sets in earlier wasn't tested. In r²SCAN, in the pure host, the path becomes unstable at about 7.2% strain and 34.7 GPa, which is 65% of its highest stress of 53.2 in its own cell, by a soft phonon at q = (0, 0.333, 0). So the guest's cell may not reach its peak either.", "pure_host_peak_stress_on_the_same_k_points_GPa": {"r2SCAN": 45.5, "PBEsol": 47.7, "RPBE": 39.8}, "change_from_the_pure_host_percent": {"r2SCAN": -26.2, "PBEsol": -24.8, "RPBE": -24.3}, "agreement_on_the_change": "The methods agree on the sign. They span 1.9 percentage points, or 8% of their mean size.", "unstrained_crystal": {"space_group": "P-6m2 (187)", "conventional_cell_to_which_the_indices_refer_as_a_mean_over_the_supercell": {"r2SCAN": {"a_ang": 2.694, "c_ang": 4.234, "gamma": 120.0}, "PBEsol": {"a_ang": 2.682, "c_ang": 4.222, "gamma": 120.0}, "RPBE": {"a_ang": 2.725, "c_ang": 4.284, "gamma": 120.0}}, "volume_that_the_guest_adds_good_to_about_1_r2SCAN_ang3": -2.9, "structure_r2SCAN": {"cell_ang": [[5.388, 0.0, 0.0], [-2.694, 4.666, 0.0], [0.0, 0.0, 8.468]], "atoms_ang": ["Ru 1.321 0.793 3.161", "Ru 0.000 1.555 5.293", "Ru 1.321 0.793 7.424", "Ru -1.358 3.882 1.059", "Ru 0.000 3.081 3.161", "Ru -1.348 3.888 5.293", "Ru 0.000 3.081 7.424", "Ru 2.694 1.568 1.059", "Ru 4.067 0.793 3.161", "Ru 2.694 1.557 5.293", "Ru 4.067 0.793 7.424", "Ru 1.358 3.882 1.059", "Ru 2.694 3.111 3.180", "Ru 1.348 3.888 5.293", "Ru 2.694 3.111 7.406", "Be 0.000 1.555 1.059"]}}, "path_r2SCAN": {"columns": ["strain_percent", "stress_GPa", "energy_meV_per_atom", "volume_change_percent", "strain_along_x_percent", "strain_along_y_percent", "the_Ru–Ru_bond_that_stretches_most_ang"], "rows": ["0.0 | 0.0 | 0.0 | 0.0 | 0.0 | 0.0 | 2.623", "1.0 | 4.91 | 2.0 | 0.5 | -0.3 | -0.3 | 2.638", "2.5 | 11.8 | 12.3 | 1.3 | -0.6 | -0.6 | 2.662", "5.0 | 22.0 | 46.9 | 2.7 | -1.1 | -1.1 | 2.707", "7.5 | 29.7 | 99.3 | 4.2 | -1.5 | -1.5 | 2.769", "10.0 | 33.0 | 162.8 | 5.7 | -2.0 | -2.0 | 2.889", "12.5 | 33.5 | 229.1 | 7.0 | -2.5 | -2.5 | 3.003", "15.0 | 33.2 | 294.5 | 8.4 | -2.9 | -2.9 | 3.095", "17.5 | 31.4 | 357.2 | 9.8 | -3.3 | -3.3 | 3.187"]}, "path_PBEsol_strain_percent_and_stress_GPa": "0.0 0.0; 1.0 5.07; 2.5 12.2; 5.0 22.6; 7.5 30.7; 10.0 34.8; 12.5 35.9; 15.0 35.7; 17.5 34.3", "path_RPBE_strain_percent_and_stress_GPa": "0.0 -0.01; 1.0 4.36; 2.5 10.5; 5.0 19.5; 7.5 26.2; 10.0 29.5; 12.5 30.1; 15.0 29.7; 17.5 28.4", "at_the_highest_stress_r2SCAN": {"space_group": "P-6m2 (187)", "stresses_xx_yy_zz_yz_xz_xy_GPa_tension_positive": [-0.03, -0.03, 33.5, 0.0, 0.0, 0.0], "bonds_in_the_cell_with_their_lengths_unstrained_and_here_ang": ["6 Ru–Ru: 2.62 to 3.00", "6 Ru–Be: 2.60 to 2.95", "12 Ru–Ru: 2.63 to 2.95", "6 Ru–Ru: 2.62 to 2.69", "12 Ru–Ru: 2.65 to 2.71", "6 Ru–Ru: 2.62 to 2.65", "3 Ru–Ru: 2.67 to 2.66", "5 more sets", "6 Ru–Ru: 2.75 to 2.64", "3 Ru–Ru: 2.69 to 2.58", "3 Ru–Ru: 2.72 to 2.60"], "structure": {"cell_ang": [[5.256, 0.0, 0.0], [-2.628, 4.552, 0.0], [0.0, 0.0, 9.527]], "atoms_ang": ["Ru 1.309 0.762 3.725", "Ru 0.000 1.517 5.954", "Ru 1.309 0.762 8.184", "Ru -1.299 3.801 1.191", "Ru 0.000 3.028 3.725", "Ru -1.335 3.781 5.954", "Ru 0.000 3.028 8.184", "Ru 2.628 1.500 1.191", "Ru 3.947 0.762 3.725", "Ru 2.628 1.542 5.954", "Ru 3.947 0.762 8.184", "Ru 1.299 3.801 1.191", "Ru 2.628 3.034 3.349", "Ru 1.335 3.781 5.954", "Ru 2.628 3.034 8.560", "Be 0.000 1.517 1.191"]}}, "notes_on_the_results": {"doubts": ["At the highest stress, r²SCAN has a state with moments of up to 0.44 μB that is 8.2 meV an atom lower. On the same structure its stress is about 32.8 GPa, against 33.5 without spin."]}, "run_times": ["r²SCAN relaxation of the crystal, in VASP, 2 runs (2 atoms): 38 to 491 s each on 16 vCPUs (AMD EPYC).", "r²SCAN relaxations of the crystal with its guest, in VASP (16 atoms): 3,384 s on 32 vCPUs (AMD EPYC).", "r²SCAN relaxations along the path, in VASP, 11 runs (16 atoms): 786 to 1,897 s each on 32 vCPUs (AMD EPYC, Intel Xeon).", "r²SCAN relaxations along the path, in VASP (2 atoms): 994 s on 16 vCPUs (AMD EPYC).", "r²SCAN phonons and stiffness of the unstrained crystal, in VASP (36 atoms): 9,406 s on 32 vCPUs (AMD EPYC).", "r²SCAN phonons and stiffness of the strained crystal, in VASP, 4 runs (36 atoms): 5,567 to 13,178 s each on 32 vCPUs (AMD EPYC, Intel Xeon).", "r²SCAN relaxation of the crystal, in VASP (16 atoms): 401 s on 32 vCPUs (Intel Xeon).", "r²SCAN single point at the peak, and a trial of moments, in VASP (16 atoms): 790 s on 32 vCPUs (Intel Xeon).", "PBEsol relaxation of the crystal, in VASP, 2 runs (16 atoms): 425 to 487 s each on 32 vCPUs (AMD EPYC).", "PBEsol relaxations along the path, in VASP, 8 runs (16 atoms): 536 to 1,646 s each on 32 vCPUs (AMD EPYC, Intel Xeon).", "RPBE relaxation of the crystal, in VASP, 2 runs (16 atoms): 313 to 458 s each on 32 vCPUs (AMD EPYC).", "RPBE relaxations along the path, in VASP, 8 runs (16 atoms): 707 to 1,871 s each on 32 vCPUs (AMD EPYC, Intel Xeon)."]}